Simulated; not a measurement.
{"formula": "KAc2NbO6", "space_group": "C2/m", "property": "Bader charges", "method": {"name": "r²SCAN, with Bader's analysis of the density", "program": "our DFT code", "known_error": "In our tests on over 100 crystals, our DFT code's and VASP's mean charges of an element differed by 0.01 e in the median, and by about 0.3 e at most, in perchlorates, where our DFT code's match a calculation with all the electrons."}, "notes": ["Sites are numbered by element in the order of the structure's list, and are given only where an element's atoms differ by 0.05 e or more.", "A Bader charge is not an oxidation state: in a salt it's usually smaller, and in an alloy it also counts how the atoms share the space.", "Our own script averages the atoms' charges, and gives any maximum of the density on a bond between two like atoms of a non-metal or metalloid to those atoms.", "The values leave out spin–orbit coupling.", "The remaining notes are on the crystal's structure and ground state.", "In a wide-gap oxide of Ti, V, Nb, Ta, Mo or W, the gap in r²SCAN is typically 0 to 15% below the measured edge of absorption, by our tests."], "values": {"mean_charges_e": {"K": 0.85, "Ac": 2.28, "Nb": 2.71, "O": -1.35}, "charges_of_unlike_sites_e": {"O1": -1.45, "O2": -1.25, "O3": -1.33, "O4": -1.38}, "mean_basin_volumes_Å3": {"K": 19.0, "Ac": 21.9, "Nb": 10.6, "O": 16.0}}, "structure": {"cell": {"a": 13.064, "b": 5.929, "c": 9.123, "beta": 106.23}, "sites": [["K", "4i", 0.1147, 0, 0.4866], ["Ac", "4i", 0.1307, 0, 0.9267], ["Ac", "4i", 0.4091, 0, 0.7873], ["Nb", "4i", 0.3405, 0, 0.2981], ["O", "4g", 0, 0.2536, 0], ["O", "4i", 0.3184, 0, 0.488], ["O", "8j", 0.051, 0.2744, 0.7019], ["O", "8j", 0.2396, 0.2259, 0.1722]], "relaxed_in": "r²SCAN", "starting_structure": "a guess, made by putting other elements into another crystal's structure, and relaxing or resizing it with learned potentials"}, "ground_state": {"method": "r²SCAN", "program": "our DFT code", "energy_above_hull_meV_per_atom": 0, "magnetic_order": "none"}, "run_times": {"this_property": ["Our DFT code, r²SCAN single point with Bader charges (20 atoms, 128 k-points): 10 s on 16 vCPUs (AMD EPYC)."]}}